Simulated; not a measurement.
{"formula": "Y3Pd7Ag2", "space_group": "R-3m", "property": "orbital make-up of the electronic states", "method": {"name": "r²SCAN, with Löwdin's projections of the states", "program": "our DFT code", "known_error": "In our tests on 61 crystals, our DFT code and VASP agreed within 0.05 eV on a centre and 1 point on a share nine times in ten, but another choice of orbitals often changes a share by 10 to 60% of itself, and typically moves a centre by 0.1 eV, or by 0.3 for an early metal's d and 0.7 for a metal's p."}, "notes": ["Our DFT code projects the states on free atoms' orbitals, made orthogonal by Löwdin's method, and our own script averages over energy, so counts and shares are approximate.", "A shell's centre is the mean energy of the middle 80% of its filled states, over all its element's atoms, and its marks are the means around their 10% and 90% points. Its count includes its share of the bonds, so a formally empty shell has one too.", "Energies are from the Fermi level, and states are counted down to −12 eV, or −17 for Y 4d. A shell may have gaps between its marks, so its centre is a mean and needn't be a level. Weight in a distant band can pull a mark far out, and the centre too.", "Densities of states are of both spins, and are converged to about 5%, except beside narrow peaks and in dips. Those at the Fermi level are averaged over about 0.1 eV, so beside a steep edge they take in its tail.", "The rest of the states lies in shells that aren't named, such as most elements' outer s, or in no orbital, as between the atoms. Most metals' empty p shells aren't projected on, so their neighbours' counts and shares take in part of that weight.", "The d shell of Y is wide enough to take in part of the neighbours' states, so its weight in the filled states and at the Fermi level can be too high."], "values": {"filled_shells": {"Y 4d": {"electrons_per_atom": 1.8, "centre_eV": -2.63, "lower_mark_eV": -4.9, "upper_mark_eV": -0.3}, "Pd 4d": {"electrons_per_atom": 9.3, "centre_eV": -2.94, "lower_mark_eV": -4.7, "upper_mark_eV": -1.2}, "Ag 4d": {"electrons_per_atom": 9.8, "centre_eV": -5.11, "lower_mark_eV": -5.8, "upper_mark_eV": -3.2}}, "states_at_the_fermi_level_per_eV_per_atom": 0.39, "mean_states_per_eV_per_atom_in_ranges_from_the_fermi_level": {"−1.5 to 0 eV": 0.68, "−0.3 to 0 eV": 0.57, "0 to 0.3 eV": 0.35, "0 to 1.5 eV": 0.59}, "shares_at_the_fermi_level_percent": {"Y 4d": 35, "Pd 4d": 28, "Ag 4d": 2, "the rest": 35}, "states_at_the_fermi_level_per_eV_per_atom_of_its_element": {"Y 4d": 0.55, "Pd 4d": 0.19, "Ag 4d": 0.036}}, "structure": {"cell": {"a": 5.41, "c": 26.435}, "sites": [["Y", "3a", 0, 0, 0], ["Y", "6c", 0, 0, 0.1382], ["Pd", "3b", 0, 0, 0.5], ["Pd", "18h", 0.1645, 0.8355, 0.2474], ["Ag", "6c", 0, 0, 0.3338]], "relaxed_in": "r²SCAN", "starting_structure": "a guess, made by putting other elements into a known structure and scaling its cell"}, "ground_state": {"method": "r²SCAN", "program": "our DFT code", "energy_above_hull_meV_per_atom": 153, "magnetic_order": "none"}, "notes_on_the_results": {"notes": ["Within 1.5 eV of the Fermi level the density of states, per eV and atom and averaged over about 0.1 eV, is highest (1.48) at the lower end of that range. Within 1.5 eV of the Fermi level it is lowest (0.33) at +0.15 eV."]}, "run_times": {"this_property": ["Our DFT code, r²SCAN single point with density of states (12 atoms, 8×8×8 k-mesh, 14×14×14 k-mesh for the density of states): 35 s on 16 vCPUs (AMD EPYC)."]}}